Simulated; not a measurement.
{"film": "amorphous In–Zn oxide (In:Zn = 1:5)", "defect": "an added H₂ molecule", "series": "H₂ molecules in amorphous In–Zn oxide (In:Zn = 1:5), from site to site", "method": "Plane-wave PAW DFT in our DFT code, at the one k-point (¼, ¼, ¼) and at the film's own fixed lattice. r²SCAN found the structures, with the middle of a smooth cutoff at 330 eV in the searches and then at 540 eV. HSE06, DD-PBE0 and HISS are single points at those structures, at 510 eV. DD-PBE0 has 1/ε∞ = 0.253 of exact exchange, by the film's calculated ε∞, and HISS is a double range-separated hybrid. An even number of electrons was relaxed without spin, and then tested for a lower magnetic state in r²SCAN, but in the hybrids only at saddles with a narrow gap. \"HSE06, relaxed\" is no single point, but has each structure converged again in HSE06. At each charge DFT relaxed starting structures about the site, and for a full shell that stayed there a learned potential proposed more. The lowest form at the site was taken, which needn't be the lowest in the cell. Where hops were searched, it then settled, step by step, into any lower minimum that it reaches with its electrons kept, either over less than 0.2 eV or, if that minimum is no hop away, by a way no higher than its lowest hop. Values are for the settled form unless they say otherwise. Only intact H₂ was searched, and a split pair may lie lower. Its turning is treated as a harmonic vibration, which is crude in a wide void. A hop moves an O or H by over 1.5 Å to another site, or changes what an H is bonded to. It keeps any trapped electrons at every minimum and saddle on its way, and in r²SCAN has a barrier back of at least 0.15 eV. Its barrier is r²SCAN's highest saddle over the start, with no zero-point energy or correction for images. Where it has several, those within 0.1 eV of that one were tested too, and some lower ones, as where its prefactor is large. Its rate adds the waiting time over any of them that lengthens the wait by a quarter or more in some method. An untested one may still be the slowest. A rate is along that one way, and counts no time in any minimum but the start. A hop's end may fall further. A single hop may be undone, so these aren't the activation energies of diffusion. Climbing-image nudged elastic bands (NEBs) ran towards the likeliest neighbouring minima. A saddle was sought at each hump, and any that converged was relaxed down both sides, until saddles, or NEBs with no hump, joined the two ends, or a few rounds had run. The lowest hops found are given, with each sort of end in turn. Rates are from harmonic transition-state theory with quantum modes and no thermal expansion, times Skodje and Truhlar's tunnelling factor for a parabolic barrier. A prefactor is one saddle's rate divided by exp(−barrier/kT), so it includes the zero-point energy, which the barrier leaves out. Every method's rate has r²SCAN's prefactor, in which any other mode within 15 cm⁻¹ of zero counts as 15. The modes are the whole cell's, at the lower cutoff. Structures and charges are r²SCAN's. In, Ga and Zn count as bonded to O within 2.65, 2.35 and 2.5 Å, and to H within 2.45, 2.2 and 2.25. A bond to O is broken or made if it passes that by 0.15 Å on both sides. Coordinates are in Å from the O, the vacant site, the H or the middle of two H.", "film's_making": "The film is modelled by 6 cubic, periodic and stoichiometric cells of 150 atoms, with no surface and no hydrogen of their own. A learned potential cooled each from a melt, at 30 K/ps from 1,900 to 700 K, at no pressure. Most compositions were cooled more slowly, but those like this one then tend to crystallise. 2 more of this film's cells were dropped for beginning to crystallise. r²SCAN relaxed the cells to zero pressure, though a cube keeps a shear stress of about 1 GPa, and aged them: it put a vacancy (neutral, and +2) or a proton at each O, or a hydride beside each metal atom, relaxed, undid that and relaxed again, and kept any form that was over 0.04 eV lower with no O–O or metal–metal bond. A wider search can still find lower ones. A sputtered or ALD film isn't made so, and its structure may differ.", "known_errors": "At 34 sites r²SCAN's search was repeated with twice the effort and another seed. Of their 50 lowest barriers, 37 stayed within 0.05 eV. The rest moved by a median of 24%, and three several-fold, mostly as the defect began in another form. At the full cutoff and with opposite finite differences, 12 hops' r²SCAN prefactors moved by 0.08 of a decade (root mean square; 20%), but the harmonic approximation itself wasn't tested. Converged again in cells eight times as large, in r²SCAN at the lower cutoff, 61 barriers moved by 0.10 eV (root mean square; 12% of their mean), and most where the defect rearranges the film widely. Nine more had saddles whose filled level lay over r²SCAN's conduction edge or within 0.3 eV of it, and at least four of those ionised. Even with their electrons kept at the defect, the nine fell by 25% on average (17% in HSE06 at those structures), and two by over 75%. At the same structures, 31 r²SCAN barriers differed in VASP by 0.05 eV (root mean square; 6%). Against the RPA at the same structures, 36 barriers of defects with H were on average 12% lower in r²SCAN, and 7 to 8% in HSE06 and DD-PBE0, while HISS's scattered by 12%. For 24 of bare vacancies, the root mean square difference was 5% in HSE06 and DD-PBE0, 10% in r²SCAN and 14% in HISS.", "lab_check": "We found no measured barrier or rate that is known to be this defect's, so these values are unchecked. Models of films' anneals and transistors' drift that were built on like calculations have missed their tests against measurements.", "cell": {"atoms": "In12 Zn60 O78", "side_Å": 12.29, "film's_density_g/cm³": 5.92}, "site": "cell 4, site 77, an O that was chosen beside its cell's widest void", "charges": [{"charge": "0", "start": {"hydrogen_is": "H₂", "hydrogen": [{"nearest_O_Å": 2.287, "other_H_Å": 0.749, "Bader_charge_e": -0.09}, {"nearest_O_Å": 2.077, "other_H_Å": 0.749, "Bader_charge_e": 0.07}]}, "search": "66 relaxations at neighbouring places, 40 NEBs and 46 saddles", "hops": [{"hop": "from H₂ to one H on metal and a hydroxyl", "saddles_on_the_way": 4, "H_moves_Å": [1.84, 1.52], "film's_change": {"furthest_move": "O by 1.17 Å", "move_over_0.5_Å": "5 O and 3 Zn", "bonds_broken": "6 Zn–O", "bonds_made": "4 Zn–O"}, "saddle": {"its_unstable_mode_moves_most": "H", "hydrogen": [{"nearest_O_Å": 2.276, "its_metals": "Zn at 1.76 Å (3 O)", "other_H_Å": 0.881, "Bader_charge_e": -0.31}, {"nearest_O_Å": 1.396, "next_O_Å": 2.83, "between_those_O_Å": 3.73, "nearest_O's_metals": "Zn at 1.97 Å (4 O), In at 2.07 Å (5 O), Zn at 2.09 Å (5 O)", "its_metals": "Zn at 2.06 Å (3 O)", "other_H_Å": 0.881, "Bader_charge_e": 0.32}], "atoms_within_3.5_Å_of_the_moving_H_xyz": "H 0.00 0.00 0.00; H -0.66 -0.10 0.58; O 1.08 0.15 -0.87; Zn -1.44 1.44 0.28; Zn 1.46 2.05 -0.09; O -2.43 -1.11 -0.96; In 1.86 -1.72 -1.29; O -0.17 2.88 0.74; Zn 0.94 0.75 -2.74; O 2.25 1.40 1.68; Zn 0.46 -2.51 1.94; O 0.27 -0.96 3.05; Zn -2.00 -0.16 -2.53; O -2.18 1.89 -1.46; O -2.01 1.37 2.22; O 1.98 -2.65 0.59", "imaginary_wavenumber_cm⁻¹": 467}, "end": {"hydrogen_is": "one H on metal and a hydroxyl", "hydrogen": [{"nearest_O_Å": 2.391, "its_metals": "Zn at 1.62 Å (3 O)", "other_H_Å": 1.385, "Bader_charge_e": -0.43}, {"nearest_O_Å": 1.007, "next_O_Å": 3.15, "between_those_O_Å": 3.46, "nearest_O's_metals": "Zn at 2.05 Å (4 O), In at 2.11 Å (5 O), Zn at 2.21 Å (5 O)", "other_H_Å": 1.385, "Bader_charge_e": 0.56}]}, "end_over_the_start_eV": {"r²SCAN": -0.03, "HSE06": -0.17, "DD-PBE0": -0.17, "HISS": -0.37, "HSE06, relaxed": -0.17}, "barrier_eV": {"r²SCAN": 0.23, "HSE06": 0.15, "DD-PBE0": 0.15, "HISS": -0.01, "HSE06, relaxed": 0.16}, "barrier's_range_across_methods": {"eV": 0.24, "percent_of_their_mean": 176}, "repeats": [{"method": "Exact exchange with RPA correlation in our DFT code, on r²SCAN's orbitals, with a screening cutoff of 200 eV and at the same k-point and structures. The program warns of so coarse a mesh, but in one InGaZnO₄ cell a 2×2×2 one moved a level and two barriers by under 0.01 eV (about 1% of a barrier).", "barrier_eV": 0.44}], "zero-point_change_eV": 0.08, "other_saddles_that_slow_it": [{"over_r²SCAN's_highest_eV": {"r²SCAN": -0.02, "HSE06": 0.03, "DD-PBE0": 0.03, "HISS": 0.15}, "imaginary_wavenumber_cm⁻¹": 85, "zero-point_change_eV": 0.03, "prefactor_THz": {"100 °C": 2.5, "250 °C": 2.9, "400 °C": 3.1}}, {"over_r²SCAN's_highest_eV": {"r²SCAN": -0.05, "HSE06": -0.04, "DD-PBE0": -0.04, "HISS": 0.03}, "imaginary_wavenumber_cm⁻¹": 161, "zero-point_change_eV": 0.04, "prefactor_THz": {"100 °C": 2.5, "250 °C": 3.2, "400 °C": 3.6}}, {"over_r²SCAN's_highest_eV": {"r²SCAN": -0.17, "HSE06": -0.06, "DD-PBE0": -0.06, "HISS": 0.11}, "imaginary_wavenumber_cm⁻¹": 58, "zero-point_change_eV": 0.0, "prefactor_THz": {"100 °C": 1.7, "250 °C": 1.7, "400 °C": 1.7}}], "rates": {"100 °C": {"prefactor_THz": 0.45, "log10_of_the_rate_per_second": {"r²SCAN": 8.4, "HSE06": 9.4, "DD-PBE0": 9.4, "HISS": 10.4, "HSE06, relaxed": 9.3}, "range_in_decades": 2.0, "H's_rate_over_D's": 1.7}, "250 °C": {"prefactor_THz": 0.47, "log10_of_the_rate_per_second": {"r²SCAN": 9.3, "HSE06": 10.0, "DD-PBE0": 10.0, "HISS": 10.8, "HSE06, relaxed": 10.0}, "range_in_decades": 1.5, "H's_rate_over_D's": 1.7}, "400 °C": {"prefactor_THz": 0.44, "log10_of_the_rate_per_second": {"r²SCAN": 9.8, "HSE06": 10.3, "DD-PBE0": 10.3, "HISS": 11.1, "HSE06, relaxed": 10.3}, "range_in_decades": 1.2, "H's_rate_over_D's": 1.7}}, "notes": ["Its rates, and H's over D's (in r²SCAN), count the other saddles given too, while the barrier and the prefactor beside them are those of r²SCAN's highest alone. A height over it is from single points at both saddles, as the search left them, with spin tested only at a narrow gap. Relaxed HSE06 takes HSE06's."]}, {"hop": "from H₂ to one H on metal and a hydroxyl", "saddles_on_the_way": 3, "H_moves_Å": [1.67, 2.69], "film's_change": {"furthest_move": "O by 1.15 Å", "move_over_0.5_Å": "5 O and 1 Zn", "bonds_broken": "5 Zn–O", "bonds_made": "3 Zn–O"}, "saddle": {"its_unstable_mode_moves_most": "H", "hydrogen": [{"nearest_O_Å": 2.257, "its_metals": "Zn at 1.73 Å (3 O)", "other_H_Å": 0.91, "Bader_charge_e": -0.31}, {"nearest_O_Å": 1.349, "next_O_Å": 2.79, "between_those_O_Å": 3.66, "nearest_O's_metals": "Zn at 1.94 Å (5 O), Zn at 1.94 Å (4 O), Zn at 2.01 Å (4 O)", "its_metals": "Zn at 2.03 Å (3 O)", "other_H_Å": 0.91, "Bader_charge_e": 0.33}], "atoms_within_3.5_Å_of_the_moving_H_xyz": "H 0.00 0.00 0.00; H 0.57 0.35 0.62; O -0.86 -0.59 -0.85; Zn 0.11 2.00 0.34; Zn -2.47 -0.37 0.33; Zn -0.55 -2.45 -0.40; Zn -0.52 0.37 -2.50; O 2.55 0.74 -0.85; O -0.69 2.40 -1.40; O -0.52 1.95 2.31; O -2.17 -2.30 0.81; O 0.72 -3.06 0.97; Zn 1.92 -1.96 2.00", "imaginary_wavenumber_cm⁻¹": 598}, "end": {"hydrogen_is": "one H on metal and a hydroxyl", "hydrogen": [{"nearest_O_Å": 2.292, "its_metals": "Zn at 1.61 Å (3 O)", "other_H_Å": 1.273, "Bader_charge_e": -0.41}, {"nearest_O_Å": 1.026, "next_O_Å": 2.83, "between_those_O_Å": 3.06, "nearest_O's_metals": "Zn at 1.98 Å (5 O), Zn at 1.99 Å (4 O), Zn at 2.10 Å (4 O)", "other_H_Å": 1.273, "Bader_charge_e": 0.54}]}, "end_over_the_start_eV": {"r²SCAN": 0.19, "HSE06": 0.05, "DD-PBE0": 0.04, "HISS": -0.14, "HSE06, relaxed": 0.06}, "barrier_eV": {"r²SCAN": 0.35, "HSE06": 0.26, "DD-PBE0": 0.26, "HISS": 0.09, "HSE06, relaxed": 0.27}, "barrier's_range_across_methods": {"eV": 0.25, "percent_of_their_mean": 104}, "zero-point_change_eV": 0.08, "other_saddles_that_slow_it": [{"over_r²SCAN's_highest_eV": {"r²SCAN": -0.13, "HSE06": -0.07, "DD-PBE0": -0.07, "HISS": 0.04}, "imaginary_wavenumber_cm⁻¹": 85, "zero-point_change_eV": 0.03, "prefactor_THz": {"100 °C": 2.5, "250 °C": 2.9, "400 °C": 3.1}}, {"over_r²SCAN's_highest_eV": {"r²SCAN": -0.28, "HSE06": -0.16, "DD-PBE0": -0.16, "HISS": 0.0}, "imaginary_wavenumber_cm⁻¹": 58, "zero-point_change_eV": 0.0, "prefactor_THz": {"100 °C": 1.7, "250 °C": 1.7, "400 °C": 1.7}}], "rates": {"100 °C": {"prefactor_THz": 0.5, "log10_of_the_rate_per_second": {"r²SCAN": 7.0, "HSE06": 8.2, "DD-PBE0": 8.2, "HISS": 10.1, "HSE06, relaxed": 8.1}, "range_in_decades": 3.1, "H's_rate_over_D's": 2.0}, "250 °C": {"prefactor_THz": 0.5, "log10_of_the_rate_per_second": {"r²SCAN": 8.4, "HSE06": 9.2, "DD-PBE0": 9.2, "HISS": 10.6, "HSE06, relaxed": 9.1}, "range_in_decades": 2.2, "H's_rate_over_D's": 1.9}, "400 °C": {"prefactor_THz": 0.44, "log10_of_the_rate_per_second": {"r²SCAN": 9.0, "HSE06": 9.7, "DD-PBE0": 9.7, "HISS": 10.8, "HSE06, relaxed": 9.6}, "range_in_decades": 1.7, "H's_rate_over_D's": 1.8}}, "notes": ["Its rates, and H's over D's (in r²SCAN), count the other saddles given too, while the barrier and the prefactor beside them are those of r²SCAN's highest alone. A height over it is from single points at both saddles, as the search left them, with spin tested only at a narrow gap. Relaxed HSE06 takes HSE06's."]}, {"hop": "H₂ moves to another place", "saddles_on_the_way": 2, "H_moves_Å": [4.22, 2.79], "film's_change": {"furthest_move": "O by 1.17 Å", "move_over_0.5_Å": "3 O", "bonds_broken": "2 Zn–O", "bonds_made": "3 Zn–O"}, "saddle": {"its_unstable_mode_moves_most": "H", "hydrogen": [{"nearest_O_Å": 2.18, "its_metals": "Zn at 2.11 Å (4 O), Zn at 2.24 Å (4 O), In at 2.34 Å (5 O)", "other_H_Å": 0.748, "Bader_charge_e": -0.13}, {"nearest_O_Å": 2.015, "other_H_Å": 0.748, "Bader_charge_e": 0.11}], "atoms_within_3.5_Å_of_the_moving_H_xyz": "H 0.00 0.00 0.00; H 0.59 -0.44 -0.14; O 0.28 1.77 0.91; O -1.34 0.39 -1.63; Zn 2.07 1.19 0.28; In -0.31 -1.46 -2.04; Zn -0.52 2.33 -0.89; Zn 1.19 -1.81 1.36; O 0.01 -2.56 -0.23; O 2.63 -0.70 0.56; Zn -0.19 0.97 2.64; O -1.64 -0.74 2.22; Zn -1.44 -2.34 1.17; O 1.05 -0.67 2.98; O 2.41 1.45 -1.61; Zn -3.13 1.19 -0.80", "imaginary_wavenumber_cm⁻¹": 157}, "end": {"hydrogen_is": "H₂", "hydrogen": [{"nearest_O_Å": 2.055, "its_metals": "In at 2.44 Å (5 O)", "other_H_Å": 0.757, "Bader_charge_e": 0.04}, {"nearest_O_Å": 2.093, "its_metals": "In at 2.16 Å (5 O)", "other_H_Å": 0.757, "Bader_charge_e": -0.07}]}, "end_over_the_start_eV": {"r²SCAN": 0.4, "HSE06": 0.37, "DD-PBE0": 0.37, "HISS": 0.38, "HSE06, relaxed": 0.38}, "barrier_eV": {"r²SCAN": 0.57, "HSE06": 0.53, "DD-PBE0": 0.53, "HISS": 0.53, "HSE06, relaxed": 0.54}, "barrier's_range_across_methods": {"eV": 0.04, "percent_of_their_mean": 8}, "zero-point_change_eV": 0.04, "rates": {"100 °C": {"prefactor_THz": 0.48, "log10_of_the_rate_per_second": {"r²SCAN": 4.0, "HSE06": 4.5, "DD-PBE0": 4.5, "HISS": 4.5, "HSE06, relaxed": 4.4}, "range_in_decades": 0.5, "H's_rate_over_D's": 1.1}, "250 °C": {"prefactor_THz": 0.61, "log10_of_the_rate_per_second": {"r²SCAN": 6.3, "HSE06": 6.7, "DD-PBE0": 6.7, "HISS": 6.6, "HSE06, relaxed": 6.6}, "range_in_decades": 0.4, "H's_rate_over_D's": 1.2}, "400 °C": {"prefactor_THz": 0.68, "log10_of_the_rate_per_second": {"r²SCAN": 7.6, "HSE06": 7.9, "DD-PBE0": 7.9, "HISS": 7.8, "HSE06, relaxed": 7.8}, "range_in_decades": 0.3, "H's_rate_over_D's": 1.3}}}]}], "note_on_the_runs": "A run of rough relaxations has up to four, with the time of all and the steps of the longest.", "run_times": ["rough r²SCAN relaxations of a search, in our DFT code, 18 runs (152 atoms): 157 to 971 s each on 4 vCPUs (AMD EPYC, Intel Xeon).", "rough r²SCAN bands, with their saddles and descents, in our DFT code, 26 runs (152 atoms): 79 to 3,727 s each on 8 vCPUs (AMD EPYC, Intel Xeon).", "rough r²SCAN bands, with their saddles and descents, in our DFT code, 14 runs (152 atoms): 147 to 2,274 s each on 4 vCPUs (AMD EPYC, Intel Xeon).", "r²SCAN saddle search and single point, in our DFT code, 3 runs (152 atoms): 337 to 478 s each on 8 vCPUs (Intel Xeon).", "single points in HSE06, DD-PBE0, HISS, with the search for lower states, in our DFT code, 6 runs (152 atoms): 39 to 58 s each on one H100.", "HSE06 saddle search and single point, in our DFT code, 3 runs (152 atoms): 27 to 37 s each on one H100.", "r²SCAN relaxation and single point, in our DFT code, 3 runs (152 atoms): 304 to 410 s each on 8 vCPUs (Intel Xeon).", "HSE06 relaxation and single point, in our DFT code, 3 runs (152 atoms): 21 to 28 s each on one H100.", "the whole cell's rough r²SCAN force constants, by finite differences, in our DFT code, 7 runs (152 atoms): 147 to 214 s each on one H100.", "single point with r²SCAN, then the RPA, in our DFT code, 2 runs (152 atoms): 73 to 75 s each on one H100.", "single points in r²SCAN, HSE06, DD-PBE0, HISS, with the search for lower states, in our DFT code, 5 runs (152 atoms): 36 to 54 s each on one H100."]}